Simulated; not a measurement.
{"formula": "ZrFeC", "space_group": "P-62m", "property": "altermagnetism and spin splitting", "method": {"name": "r²SCAN", "program": "dft", "known_error": "Its classing of a given order agreed with a second analysis for all 137 antiferromagnets in our tests, so it is as sure as the calculated order and structure."}, "notes": ["The remaining notes are on the crystal's structure and ground state.", "r²SCAN can give a metal moments that are too large, or that the real one lacks, and can choose the wrong order."], "caution": "The crystal's structure or ground state is in some doubt; see the notes after the results.", "structure": {"cell": {"a": 6.116, "c": 3.21}, "sites": [["Zr", "3f", 0.408, 0, 0], ["Fe", "3g", 0.7638, 0, 0.5], ["C", "1a", 0, 0, 0], ["C", "2d", "1/3", "2/3", 0.5]], "relaxed_in": "r²SCAN", "starting_structure": "a guess, made by putting other elements into a known structure and scaling its cell"}, "values": {"is_altermagnet": false, "largest_spin_moment_within_a_sphere_μB": 1.71}, "ground_state": {"method": "r²SCAN", "program": "dft", "energy_above_hull_meV_per_atom": 423, "magnetic_order": "antiferromagnetic", "kind_of_order_is_decided_in_this_method": false}, "notes_on_the_results": {"notes": ["In the calculated order, spins are opposed in 2/3 of the Fe–Fe pairs at 2.50 Å and in none at 3.21 Å. The real crystal's pattern can be another.", "It isn't an altermagnet, since a translation takes one spin's atoms to the other's, which makes the two spins' bands the same at every k-point. None of the orders that were searched is one.", "The remaining notes are on the crystal's structure and ground state.", "The magnetic order is undecided, since the lowest states are too close to rank with confidence.", "In its magnetic order, a distortion strains the crystal by up to 0.3% and shifts atoms by up to 0.02 Å, which is averaged out in the structure that is given."]}}